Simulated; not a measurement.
{"series": "Ordered monolayers: R–OH → RO* + ½ H₂; bare Ni(111); 3.21 molecules per nm²", "what_changes": "the tail", "about": "These values are gathered from the members' own records, and the series may have further members that aren't given here. A pair of members is compared in the methods that have both. The methods disagree on it if two put it in opposite orders, each by more than any stated margin, and it's otherwise too close to tell if one is within that margin. Signs are counted likewise. A percentage is null where the mean size is within the margin. Agreement between methods doesn't show that they're right.", "quantities": [{"quantity": "the energy of the equation, per molecule, in eV", "methods_and_checks": ["Plane-wave PAW DFT in VASP 6.6.1, at 0 K with no vibrations. rev-vdW-DF2 relaxed the structures, and r²SCAN+rVV10, optB88-vdW and BEEF-vdW are single points on those. These calculations missed our marks against measured monolayers, as their changes of work function are off by 69 to 87%, mostly too negative, and their energies are unchecked. A second, harder search of 55 random layers found a packing over 0.1 eV lower for 3 of them, by up to 0.3 eV (16%). It moved their changes of work function, which depend strongly on the packing, by about 0.14 eV (12%) on average, and by up to 1.6 eV."], "members": [{"member": "R = phenyl", "note": "A ring has leant over, and binds the metal through its own carbons, so its values are unlike an upright layer's, which in BEEF-vdW is often the lower.", "rev-vdW-DF2": -1.26, "r²SCAN+rVV10": -1.52, "optB88-vdW": -1.27, "BEEF-vdW": -0.49}, {"member": "R = 1H,1H,2H,2H-perfluorodecyl", "rev-vdW-DF2": -1.21, "r²SCAN+rVV10": -1.83, "optB88-vdW": -1.8, "BEEF-vdW": -0.97}], "agreement": {"margin": 0.1, "all methods": {"on_each_member's_sign": {"agree": 2, "disagree": 0}, "on_each_pair's_order": {"agree": 0, "disagree": 0, "too_close_to_tell": 1}}, "r²SCAN+rVV10 against rev-vdW-DF2": {"on_each_member's_sign": {"agree": 2, "disagree": 0}, "on_each_pair's_order": {"agree": 0, "disagree": 0, "too_close_to_tell": 1}, "mean_difference": -0.44, "mean_absolute_difference_as_percent_of_the_mean_size": 35.6, "mean_absolute_difference_in_changes_between_members_as_percent_of_their_mean_size": null}, "optB88-vdW against rev-vdW-DF2": {"on_each_member's_sign": {"agree": 2, "disagree": 0}, "on_each_pair's_order": {"agree": 0, "disagree": 0, "too_close_to_tell": 1}, "mean_difference": -0.3, "mean_absolute_difference_as_percent_of_the_mean_size": 24.3, "mean_absolute_difference_in_changes_between_members_as_percent_of_their_mean_size": null}, "BEEF-vdW against rev-vdW-DF2": {"on_each_member's_sign": {"agree": 2, "disagree": 0}, "on_each_pair's_order": {"agree": 0, "disagree": 0, "too_close_to_tell": 1}, "mean_difference": 0.505, "mean_absolute_difference_as_percent_of_the_mean_size": 40.9, "mean_absolute_difference_in_changes_between_members_as_percent_of_their_mean_size": null}}}, {"quantity": "the change of work function, in eV", "methods_and_checks": ["Plane-wave PAW DFT in VASP 6.6.1, at 0 K with no vibrations. rev-vdW-DF2 relaxed the structures, and r²SCAN+rVV10, optB88-vdW and BEEF-vdW are single points on those. These calculations missed our marks against measured monolayers, as their changes of work function are off by 69 to 87%, mostly too negative, and their energies are unchecked. A second, harder search of 55 random layers found a packing over 0.1 eV lower for 3 of them, by up to 0.3 eV (16%). It moved their changes of work function, which depend strongly on the packing, by about 0.14 eV (12%) on average, and by up to 1.6 eV."], "members": [{"member": "R = phenyl", "note": "A ring has leant over, and binds the metal through its own carbons, so its values are unlike an upright layer's, which in BEEF-vdW is often the lower.", "rev-vdW-DF2": -1.35, "r²SCAN+rVV10": -1.17, "optB88-vdW": -1.29, "BEEF-vdW": -1.15}, {"member": "R = 1H,1H,2H,2H-perfluorodecyl", "rev-vdW-DF2": -0.54, "r²SCAN+rVV10": -0.19, "optB88-vdW": -0.49, "BEEF-vdW": -0.39}], "agreement": {"margin": 0.3, "all methods": {"on_each_member's_sign": {"agree": 1, "disagree": 0, "too_close_to_tell": 1}, "on_each_pair's_order": {"agree": 1, "disagree": 0}}, "r²SCAN+rVV10 against rev-vdW-DF2": {"on_each_member's_sign": {"agree": 1, "disagree": 0, "too_close_to_tell": 1}, "on_each_pair's_order": {"agree": 1, "disagree": 0}, "mean_difference": 0.265, "mean_absolute_difference_as_percent_of_the_mean_size": 28.0, "mean_absolute_difference_in_changes_between_members_as_percent_of_their_mean_size": 21.0}, "optB88-vdW against rev-vdW-DF2": {"on_each_member's_sign": {"agree": 2, "disagree": 0}, "on_each_pair's_order": {"agree": 1, "disagree": 0}, "mean_difference": 0.055, "mean_absolute_difference_as_percent_of_the_mean_size": 5.8, "mean_absolute_difference_in_changes_between_members_as_percent_of_their_mean_size": 1.2}, "BEEF-vdW against rev-vdW-DF2": {"on_each_member's_sign": {"agree": 2, "disagree": 0}, "on_each_pair's_order": {"agree": 1, "disagree": 0}, "mean_difference": 0.175, "mean_absolute_difference_as_percent_of_the_mean_size": 18.5, "mean_absolute_difference_in_changes_between_members_as_percent_of_their_mean_size": 6.2}}}]}